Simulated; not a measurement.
{"series": "added Br (1/8 for each (1×1) cell), on bare (100) faces of the class: metallic nitride", "what_changes": "the material, and with it the slab's cell and thickness", "about": "These values are gathered from the members' own records, and the series may have further members that aren't given here. A pair of members is compared in the methods that have both. The methods disagree on it if two put it in opposite orders, each by more than any stated margin, and it's otherwise too close to tell if one is within that margin. Signs are counted likewise. A percentage is null where the mean size is within the margin. Agreement between methods doesn't show that they're right.", "quantities": [{"quantity": "the mean energy of 1/2 Br₂(g) → Br(surface), in eV", "methods_and_checks": ["r²SCAN+rVV10, on the lowest structures that a search on learned potentials and DFT's relaxations found. A mean or a change counts from the starting surface. RPBE and rev-vdW-DF2 are single points on the r²SCAN+rVV10 structures and lattice, and of those only rev-vdW-DF2 has dispersion. The cell keeps the untreated lattice, so a modified layer can be strained. Energies have no zero-point, thermal or spin–orbit terms, and none is a barrier. These values haven't been checked against measurements."], "members": [{"member": "bare HfN(100), at 1.2 per nm²", "note": "The added atoms lie on the surface, and break none of its back bonds.", "r²SCAN+rVV10": -3.46, "RPBE": -2.81, "rev-vdW-DF2": -3.03}, {"member": "bare NbN(100), at 1.3 per nm²", "note": "The added atoms lie on the surface, and break none of its back bonds.", "r²SCAN+rVV10": -2.51, "RPBE": -1.87, "rev-vdW-DF2": -2.21}, {"member": "bare TiN(100), at 1.4 per nm²", "note": "The added atoms lie on the surface, and break none of its back bonds.", "r²SCAN+rVV10": -2.54, "RPBE": -1.92, "rev-vdW-DF2": -2.2}, {"member": "bare VN(100), at 1.5 per nm²", "note": "The added atoms lie on the surface, and break none of its back bonds. Its own record lists a doubt.", "r²SCAN+rVV10": -1.97, "RPBE": -1.04, "rev-vdW-DF2": -1.33}, {"member": "bare ZrN(100), at 1.2 per nm²", "note": "The added atoms lie on the surface, and break none of its back bonds.", "r²SCAN+rVV10": -3.23, "RPBE": -2.59, "rev-vdW-DF2": -2.84}], "agreement": {"margin": 0.03, "all methods": {"on_each_member's_sign": {"agree": 5, "disagree": 0}, "on_each_pair's_order": {"agree": 9, "disagree": 0, "too_close_to_tell": 1}}, "RPBE against r²SCAN+rVV10": {"on_each_member's_sign": {"agree": 5, "disagree": 0}, "on_each_pair's_order": {"agree": 9, "disagree": 0, "too_close_to_tell": 1}, "mean_difference": 0.696, "mean_absolute_difference_as_percent_of_the_mean_size": 25.4, "mean_absolute_difference_in_changes_between_members_as_percent_of_their_mean_size": 17.0}, "rev-vdW-DF2 against r²SCAN+rVV10": {"on_each_member's_sign": {"agree": 5, "disagree": 0}, "on_each_pair's_order": {"agree": 9, "disagree": 0, "too_close_to_tell": 1}, "mean_difference": 0.42, "mean_absolute_difference_as_percent_of_the_mean_size": 15.3, "mean_absolute_difference_in_changes_between_members_as_percent_of_their_mean_size": 20.8}}}, {"quantity": "the change of the work function, in eV", "methods_and_checks": ["r²SCAN+rVV10, on the lowest structures that a search on learned potentials and DFT's relaxations found. A mean or a change counts from the starting surface. RPBE and rev-vdW-DF2 are single points on the r²SCAN+rVV10 structures and lattice, and of those only rev-vdW-DF2 has dispersion. The cell keeps the untreated lattice, so a modified layer can be strained. Energies have no zero-point, thermal or spin–orbit terms, and none is a barrier. These values haven't been checked against measurements."], "members": [{"member": "bare HfN(100), at 1.2 per nm²", "r²SCAN+rVV10": 1.04, "RPBE": 1.12, "rev-vdW-DF2": 1.0}, {"member": "bare NbN(100), at 1.3 per nm²", "r²SCAN+rVV10": 1.28, "RPBE": 1.26, "rev-vdW-DF2": 1.15}, {"member": "bare TiN(100), at 1.4 per nm²", "r²SCAN+rVV10": 1.57, "RPBE": 1.57, "rev-vdW-DF2": 1.43}, {"member": "bare VN(100), at 1.5 per nm²", "note": "Its own record lists a doubt.", "r²SCAN+rVV10": 1.59, "RPBE": 1.31, "rev-vdW-DF2": 1.14}, {"member": "bare ZrN(100), at 1.2 per nm²", "r²SCAN+rVV10": 1.32, "RPBE": 1.38, "rev-vdW-DF2": 1.22}], "agreement": {"margin": 0.03, "all methods": {"on_each_member's_sign": {"agree": 5, "disagree": 0}, "on_each_pair's_order": {"agree": 7, "disagree": 1, "too_close_to_tell": 2}}, "RPBE against r²SCAN+rVV10": {"on_each_member's_sign": {"agree": 5, "disagree": 0}, "on_each_pair's_order": {"agree": 8, "disagree": 1, "too_close_to_tell": 1}, "mean_difference": -0.032, "mean_absolute_difference_as_percent_of_the_mean_size": 6.5, "mean_absolute_difference_in_changes_between_members_as_percent_of_their_mean_size": 57.6}, "rev-vdW-DF2 against r²SCAN+rVV10": {"on_each_member's_sign": {"agree": 5, "disagree": 0}, "on_each_pair's_order": {"agree": 7, "disagree": 1, "too_close_to_tell": 2}, "mean_difference": -0.172, "mean_absolute_difference_as_percent_of_the_mean_size": 12.6, "mean_absolute_difference_in_changes_between_members_as_percent_of_their_mean_size": 61.9}}}]}